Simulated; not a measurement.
{"property": "ideal tensile strength", "host": "NiSi2", "host_structure": "fluorite-type", "load": "tension along [1 1 0]", "series": ["Ideal strengths of fluorite-type NiSi2", "The ideal strength of fluorite-type crystals in tension along [1 1 0]"], "definition": "The crystal is stretched along [1 1 0], which is z, with its atoms and the other five stresses relaxed. The x axis is along [0 0 1]. The ideal strength is the first peak of the true stress against the engineering strain, along a path that keeps the cell's periodicity and the symmetry that the load leaves. It is an upper bound for a crystal with no defects, and real ones usually fail far below it.", "method": "r²SCAN, PBEsol and RPBE each relaxed the crystal and followed its own path, in VASP 6.6.1 (a patched build), in a cell of 3 atoms with 4,096 k-points and Methfessel–Paxton smearing of 0.2 eV. All values are from plane waves to 600 eV and the PAW datasets Ni_sv_GW and Si. Stresses were corrected for the basis's Pulay stress. An optimiser of ours relaxed whatever the load's symmetry leaves free, until what was left should change the stress by about 1% or 0.02 GPa, though a point, even the peak, can be some 6% high where the crystal is about to give way. The highest point was then nudged, within that symmetry, and relaxed again more tightly. A fall of under 2% or 0.12 GPa isn't counted as a peak. The peak is the highest calculated point, so its strain can be off by half a step, and its stress can be about 2% low. The runs had no spin, and at the highest stress a start from parallel moments found no lower state. r²SCAN's path was tested near its highest stress, and further back if it was unstable there. The test took the phonons by finite displacements (Phonopy), at the 8 wavevectors of a supercell of 24 atoms with 216 k-points, and long waves in every direction from the elastic constants under that stress. It misses instabilities at other wavevectors, and any that has healed by that strain. Wavevectors are in the conventional cell's reciprocal vectors. A long wave's stiffness isn't given where a phonon at Γ is imaginary. There is no spin–orbit coupling, zero-point motion or temperature.", "known_errors": "On the cases calculated so far, the main method missed its check against published measurements, most of them taken from abstracts or at second hand: the limit in tension should be at least the strength of the best whiskers, nanowires and sheets, and was 2.4 times that at the median of 31 axes. But it was over 10% below in 5, mostly fcc metals along [1 1 0], whose measurements are themselves doubtful. Over all, the order was right in 84% of the pairs whose measurements differ by over 30%. In a sample of cases, a finer k-mesh with less smearing moved most peaks by under 1%, but several metals' by up to 7%. Where a curve pauses, the mesh can also decide whether that pause counts as the first peak, and so change the value severalfold. Single points in a second code, our DFT code, on the same structures gave most peak stresses within 2%, and all over 1 GPa within 6%. A metal's first slope is less certain than its peak. ", "peak_stress_GPa": {"r2SCAN": 23.2, "PBEsol": 21.9, "RPBE": 18.4}, "strain_at_the_peak_percent": {"r2SCAN": 22.5, "PBEsol": 22.5, "RPBE": 22.5}, "how_the_path_ends": {"r2SCAN, PBEsol and RPBE": "The stress passes through a smooth peak."}, "peak_stress_over_modulus_under_this_load_r2SCAN": 0.133, "unstrained_crystal": {"space_group": "Fm-3m (225)", "conventional_cell_to_which_the_indices_refer": {"r2SCAN": {"a_ang": 5.384}, "PBEsol": {"a_ang": 5.393}, "RPBE": {"a_ang": 5.475}}, "modulus_under_this_load_from_the_elastic_constants_r2SCAN_GPa": 174, "the_same_from_a_parabola_through_the_path's_first_three_points_r2SCAN_GPa": 175, "structure_r2SCAN": {"cell_ang": [[2.692, -1.903, 1.903], [2.692, 1.903, 1.903], [0.0, 0.0, 3.807]], "atoms_ang": ["Ni 0.000 0.000 0.000", "Si 1.346 0.000 1.903", "Si 4.038 0.000 5.710"]}}, "path_r2SCAN": {"columns": ["strain_percent", "stress_GPa", "energy_meV_per_atom", "volume_change_percent", "strain_along_x_percent", "strain_along_y_percent", "the_Ni–Si_bond_that_stretches_most_ang"], "rows": ["0.0 | 0.0 | 0.0 | 0.0 | 0.0 | 0.0 | 2.331", "1.0 | 1.63 | 0.7 | 0.3 | -0.8 | 0.1 | 2.338", "2.5 | 3.67 | 3.9 | 0.8 | -1.9 | 0.3 | 2.349", "5.0 | 6.66 | 14.2 | 1.5 | -3.4 | 0.1 | 2.37", "7.5 | 9.55 | 29.8 | 2.3 | -4.6 | -0.2 | 2.396", "10.0 | 13.0 | 51.3 | 3.6 | -5.3 | -0.6 | 2.427", "12.5 | 16.2 | 79.1 | 5.0 | -5.8 | -0.9 | 2.461", "15.0 | 18.8 | 112.3 | 6.6 | -6.1 | -1.3 | 2.497", "17.5 | 21.0 | 149.7 | 8.3 | -6.3 | -1.6 | 2.535", "20.0 | 22.5 | 190.3 | 10.0 | -6.4 | -2.0 | 2.575", "22.5 | 23.2 | 232.7 | 11.6 | -6.1 | -3.0 | 2.613", "25.0 | 22.8 | 275.1 | 13.0 | -5.1 | -4.8 | 2.652", "27.5 | 19.2 | 312.8 | 12.5 | -0.5 | -11.3 | 2.689"]}, "tests_of_stability_r2SCAN": {"columns": ["strain_percent", "lowest_phonon", "stiffness_of_the_softest_long_wave_GPa"], "rows": ["12.5 | 2.80 THz at q = (0.5, 0.5, -0.5) | 37.8", "15.0 | 2.16 THz at Γ | 20.4", "17.5 | 2.48i THz at Γ | –", "20.0 | 4.13i THz at Γ | –"]}, "path_PBEsol_strain_percent_and_stress_GPa": "0.0 -0.02; 1.0 1.37; 2.5 3.27; 5.0 6.04; 7.5 8.95; 10.0 12.3; 12.5 15.4; 15.0 18.0; 17.5 20.3; 20.0 21.8; 22.5 21.9; 23.2 21.8; 23.8 21.7; 24.4 21.6; 25.0 19.1", "path_RPBE_strain_percent_and_stress_GPa": "0.0 0.04; 1.0 1.19; 2.5 2.91; 5.0 5.41; 7.5 7.94; 10.0 10.6; 12.5 13.0; 15.0 15.2; 17.5 17.0; 20.0 18.2; 22.5 18.4; 23.8 18.3; 25.0 16.6", "at_the_highest_stress_r2SCAN": {"space_group": "Immm (71)", "stresses_xx_yy_zz_yz_xz_xy_GPa_tension_positive": [0.03, 0.02, 23.2, 0.0, 0.0, 0.0], "bonds_in_the_cell_with_their_lengths_unstrained_and_here_ang": ["4 Ni–Si: 2.33 to 2.61", "4 Si–Si: 2.69 to 2.98", "1 Si–Si: 2.69 to 2.69", "4 Ni–Si: 2.33 to 2.29", "1 Si–Si: 2.69 to 2.36"], "structure": {"cell_ang": [[2.527, -1.847, 2.332], [2.527, 1.847, 2.332], [0.0, 0.0, 4.663]], "atoms_ang": ["Ni 0.000 0.000 0.000", "Si 1.180 0.000 2.332", "Si 3.875 0.000 6.995"]}}, "run_times": ["r²SCAN relaxation of the crystal, in VASP (3 atoms): 333 s on 16 vCPUs (AMD EPYC).", "r²SCAN relaxations along the path, in VASP (3 atoms): 1,368 s on 16 vCPUs (AMD EPYC).", "r²SCAN single point at the peak, and a trial of moments, in VASP (3 atoms): 345 s on 16 vCPUs (AMD EPYC).", "r²SCAN phonons and stiffness of the unstrained crystal, in VASP (24 atoms): 1,979 s on 32 vCPUs (AMD EPYC).", "r²SCAN phonons and stiffness of the strained crystal, in VASP, 4 runs (24 atoms): 3,459 to 5,205 s each on 32 vCPUs (AMD EPYC, Intel Xeon).", "PBEsol relaxation of the crystal, in VASP (3 atoms): 32 s on 16 vCPUs (AMD EPYC).", "PBEsol relaxations along the path, in VASP (3 atoms): 888 s on 16 vCPUs (AMD EPYC).", "RPBE relaxation of the crystal, in VASP (3 atoms): 24 s on 16 vCPUs (AMD EPYC).", "RPBE relaxations along the path, in VASP (3 atoms): 771 s on 16 vCPUs (AMD EPYC)."]}